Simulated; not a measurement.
{"formula": "RaTiF6", "space_group": "R-3m", "property": "Bader charges", "method": {"name": "r²SCAN, with Bader's analysis of the density", "program": "our DFT code", "known_error": "In our tests on over 100 crystals, our DFT code's and VASP's mean charges of an element differed by 0.01 e in the median, and by about 0.3 e at most, in perchlorates, where our DFT code's match a calculation with all the electrons."}, "notes": ["A Bader charge is not an oxidation state: in a salt it's usually smaller, and in an alloy it also counts how the atoms share the space.", "Our own script averages the atoms' charges, and gives any maximum of the density on a bond between two like atoms of a non-metal or metalloid to those atoms.", "The values leave out spin–orbit coupling.", "The remaining notes are on the crystal's structure and ground state.", "Rough estimates, from structures that learned potentials relaxed, put some other structures of this formula higher, and DFT didn't calculate them.", "Nearly all the compounds of Ra from which the hull is built are copies of like elements' compounds, so a missing competing phase is likelier than usual.", "The gap of a halide in r²SCAN is typically 25 to 35% too narrow, by our tests."], "structure": {"cell": {"a": 7.537, "c": 7.375}, "sites": [["Ra", "3a", 0, 0, 0], ["Ti", "3b", 0, 0, 0.5], ["F", "18h", 0.1146, 0.8854, 0.6526]], "relaxed_in": "r²SCAN", "starting_structure": "a guess, made by putting other elements into another crystal's structure, with its cell estimated from like compounds, by learned potentials and a fit to DFT's volumes"}, "values": {"mean_charges_e": {"Ra": 1.82, "Ti": 2.54, "F": -0.73}, "mean_basin_volumes_Å3": {"Ra": 26.6, "Ti": 6.4, "F": 14.7}}, "ground_state": {"method": "r²SCAN", "program": "our DFT code", "energy_above_hull_meV_per_atom": 0, "magnetic_order": "none"}, "run_times": {"this_property": ["Our DFT code, r²SCAN single point with Bader charges (8 atoms, 320 k-points): 19 s on 4 vCPUs (Intel Xeon)."]}}